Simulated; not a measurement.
{"series": "Ordered monolayers: R–NH₂ → RNH₂*; bare W(110); 4.04 molecules per nm²", "what_changes": "the tail", "about": "These values are gathered from the members' own records, and the series may have further members that aren't given here. A pair of members is compared in the methods that have both. The methods disagree on it if two put it in opposite orders, each by more than any stated margin, and it's otherwise too close to tell if one is within that margin. Signs are counted likewise. A percentage is null where the mean size is within the margin. Agreement between methods doesn't show that they're right.", "quantities": [{"quantity": "the energy of the equation, per molecule, in eV", "members": [{"member": "R = butyl", "rev-vdW-DF2": -1.4, "r²SCAN+rVV10": -1.47, "optB88-vdW": -1.5, "BEEF-vdW": -1.02}, {"member": "R = phenyl", "note": "Not every molecule has a bond to the face, going by distances. A ring has leant over, and binds the metal through its own carbons, so its values are unlike an upright layer's, which in BEEF-vdW is often the lower.", "rev-vdW-DF2": -1.94, "r²SCAN+rVV10": -2.13, "optB88-vdW": -1.87, "BEEF-vdW": -1.33}, {"member": "R = octyl", "rev-vdW-DF2": -1.73, "r²SCAN+rVV10": -1.83, "optB88-vdW": -1.98, "BEEF-vdW": -1.2}, {"member": "R = dodecyl", "rev-vdW-DF2": -2.08, "r²SCAN+rVV10": -2.2, "optB88-vdW": -2.48, "BEEF-vdW": -1.45}, {"member": "R = octadecyl", "rev-vdW-DF2": -2.61, "r²SCAN+rVV10": -2.74, "optB88-vdW": -3.22, "BEEF-vdW": -1.81}], "agreement": {"margin": 0.1, "r²SCAN+rVV10 against rev-vdW-DF2": {"on_each_member's_sign": {"agree": 5, "disagree": 0}, "on_each_pair's_order": {"agree": 9, "disagree": 0, "too_close_to_tell": 1}, "mean_difference": -0.122, "mean_absolute_difference_as_percent_of_the_mean_size": 6.3, "mean_absolute_difference_in_changes_between_members_as_percent_of_their_mean_size": 9.7}, "optB88-vdW against rev-vdW-DF2": {"on_each_member's_sign": {"agree": 5, "disagree": 0}, "on_each_pair's_order": {"agree": 9, "disagree": 1}, "mean_difference": -0.258, "mean_absolute_difference_as_percent_of_the_mean_size": 14.7, "mean_absolute_difference_in_changes_between_members_as_percent_of_their_mean_size": 59.9}, "BEEF-vdW against rev-vdW-DF2": {"on_each_member's_sign": {"agree": 5, "disagree": 0}, "on_each_pair's_order": {"agree": 10, "disagree": 0}, "mean_difference": 0.59, "mean_absolute_difference_as_percent_of_the_mean_size": 30.2, "mean_absolute_difference_in_changes_between_members_as_percent_of_their_mean_size": 33.9}}}, {"quantity": "the change of work function, in eV"}]}